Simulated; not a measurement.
{"series": "Diffusion of F as an interstitial along interfaces of NiAl (CsCl type)", "what_changes": "the liner or cap", "about": "These values are gathered from the members' own records, and the series may have further members that aren't given here. A pair of members is compared in the methods that have both. The methods disagree on it if two put it in opposite orders, each by more than any stated margin, and it's otherwise too close to tell if one is within that margin. Signs are counted likewise. A percentage is null where the mean size is within the margin. Agreement between methods doesn't show that they're right.", "quantities": [{"quantity": "migration barrier in the easiest direction, in eV", "methods_and_checks": ["r²SCAN forms and saddles in the DFT code, from a learned potential's search, with the other methods as single points on those structures, scaled to their own lattices. They're at 0 K, with one defect in a small periodic cell. Each migration barrier counts from the lowest state in its own cell, so an interface that binds the mover can have a higher one than the crystal and still carry more. A migration barrier leaves out the cost of forming the defect. Antisites weren't sought beside a guest, while one of the host's own defects stands for any small group that was found with that atom less or more. Guests weren't tried inside the liner or cap. This sort missed its lab check, of activation energies along wires' interfaces. Differences between liners or caps were off by 0.39 eV, or 128% of their measured size. Real liners and caps are often amorphous, and ours are crystals."], "members": [{"member": "coincidence interface of NiAl(110) with O-terminated α-quartz SiO2(0001)", "note": "For F as an interstitial, at the interface: its lowest form also has Al and O of the clean cell over 0.7 Å from any site, as when the guest pushes an atom aside or takes its place, or the other material flexes. The relaxed hops of its routes don't pass that form, so its barriers assume equilibrium between the forms, and leaving it may take more. The clean interface already has Ni on sites of the crystal's Al (1.3 to 1.6 Å from the plane). Sites here are named by their atoms in the clean cell. So a guest or vacancy in such an atom's place is really on the other sublattice, and its binding includes that antisite's removal, while the other element in its place restores the crystal's order.", "r²SCAN": 1.09, "PBEsol": 1.01, "RPBE": 1.07}, {"member": "coincidence interface of NiAl(110) with Si-terminated 3C-SiC(111)", "r²SCAN": 1.68, "PBEsol": 1.39, "RPBE": 1.46}, {"member": "coincidence interface of NiAl(110) with Ta-terminated WC-type TaN(0001)", "r²SCAN": 1.33, "PBEsol": 1.19, "RPBE": 1.14}], "agreement": {"margin": 0.05, "all methods": {"on_each_member's_sign": {"agree": 3, "disagree": 0}, "on_each_pair's_order": {"agree": 3, "disagree": 0}}, "PBEsol against r²SCAN": {"on_each_member's_sign": {"agree": 3, "disagree": 0}, "on_each_pair's_order": {"agree": 3, "disagree": 0}, "mean_difference": -0.17, "mean_absolute_difference_as_percent_of_the_mean_size": 12.4, "mean_absolute_difference_in_changes_between_members_as_percent_of_their_mean_size": 35.6}, "RPBE against r²SCAN": {"on_each_member's_sign": {"agree": 3, "disagree": 0}, "on_each_pair's_order": {"agree": 3, "disagree": 0}, "mean_difference": -0.143, "mean_absolute_difference_as_percent_of_the_mean_size": 10.5, "mean_absolute_difference_in_changes_between_members_as_percent_of_their_mean_size": 33.9}}}, {"quantity": "segregation energy of the lowest state, in eV (negative where it's bound)", "methods_and_checks": ["r²SCAN forms and saddles in the DFT code, from a learned potential's search, with the other methods as single points on those structures, scaled to their own lattices. They're at 0 K, with one defect in a small periodic cell. Each migration barrier counts from the lowest state in its own cell, so an interface that binds the mover can have a higher one than the crystal and still carry more. A migration barrier leaves out the cost of forming the defect. Antisites weren't sought beside a guest, while one of the host's own defects stands for any small group that was found with that atom less or more. Guests weren't tried inside the liner or cap. This sort missed its lab check, of activation energies along wires' interfaces. Differences between liners or caps were off by 0.39 eV, or 128% of their measured size. Real liners and caps are often amorphous, and ours are crystals."], "members": [{"member": "coincidence interface of NiAl(110) with O-terminated α-quartz SiO2(0001)", "note": "For F as an interstitial, at the interface: its lowest form also has Al and O of the clean cell over 0.7 Å from any site, as when the guest pushes an atom aside or takes its place, or the other material flexes. The relaxed hops of its routes don't pass that form, so its barriers assume equilibrium between the forms, and leaving it may take more. The clean interface already has Ni on sites of the crystal's Al (1.3 to 1.6 Å from the plane). Sites here are named by their atoms in the clean cell. So a guest or vacancy in such an atom's place is really on the other sublattice, and its binding includes that antisite's removal, while the other element in its place restores the crystal's order.", "r²SCAN": -4.24, "PBEsol": -3.95, "RPBE": -3.92}, {"member": "coincidence interface of NiAl(110) with Si-terminated 3C-SiC(111)", "r²SCAN": -2.9, "PBEsol": -2.64, "RPBE": -2.57}, {"member": "coincidence interface of NiAl(110) with Ta-terminated WC-type TaN(0001)", "r²SCAN": -1.49, "PBEsol": -1.4, "RPBE": -1.37}], "agreement": {"margin": 0.05, "all methods": {"on_each_member's_sign": {"agree": 3, "disagree": 0}, "on_each_pair's_order": {"agree": 3, "disagree": 0}}, "PBEsol against r²SCAN": {"on_each_member's_sign": {"agree": 3, "disagree": 0}, "on_each_pair's_order": {"agree": 3, "disagree": 0}, "mean_difference": 0.213, "mean_absolute_difference_as_percent_of_the_mean_size": 7.4, "mean_absolute_difference_in_changes_between_members_as_percent_of_their_mean_size": 7.3}, "RPBE against r²SCAN": {"on_each_member's_sign": {"agree": 3, "disagree": 0}, "on_each_pair's_order": {"agree": 3, "disagree": 0}, "mean_difference": 0.257, "mean_absolute_difference_as_percent_of_the_mean_size": 8.9, "mean_absolute_difference_in_changes_between_members_as_percent_of_their_mean_size": 7.6}}}, {"quantity": "migration barrier in the easiest direction less the perfect crystal's, in eV", "methods_and_checks": ["r²SCAN forms and saddles in the DFT code, from a learned potential's search, with the other methods as single points on those structures, scaled to their own lattices. They're at 0 K, with one defect in a small periodic cell. Each migration barrier counts from the lowest state in its own cell, so an interface that binds the mover can have a higher one than the crystal and still carry more. A migration barrier leaves out the cost of forming the defect. Antisites weren't sought beside a guest, while one of the host's own defects stands for any small group that was found with that atom less or more. Guests weren't tried inside the liner or cap. This sort missed its lab check, of activation energies along wires' interfaces. Differences between liners or caps were off by 0.39 eV, or 128% of their measured size. Real liners and caps are often amorphous, and ours are crystals."], "members": [{"member": "coincidence interface of NiAl(110) with O-terminated α-quartz SiO2(0001)", "note": "For F as an interstitial, at the interface: its lowest form also has Al and O of the clean cell over 0.7 Å from any site, as when the guest pushes an atom aside or takes its place, or the other material flexes. The relaxed hops of its routes don't pass that form, so its barriers assume equilibrium between the forms, and leaving it may take more. The clean interface already has Ni on sites of the crystal's Al (1.3 to 1.6 Å from the plane). Sites here are named by their atoms in the clean cell. So a guest or vacancy in such an atom's place is really on the other sublattice, and its binding includes that antisite's removal, while the other element in its place restores the crystal's order.", "r²SCAN": 0.75, "PBEsol": 0.77, "RPBE": 0.77}, {"member": "coincidence interface of NiAl(110) with Si-terminated 3C-SiC(111)", "r²SCAN": 1.34, "PBEsol": 1.15, "RPBE": 1.16}, {"member": "coincidence interface of NiAl(110) with Ta-terminated WC-type TaN(0001)", "r²SCAN": 0.99, "PBEsol": 0.95, "RPBE": 0.83}], "agreement": {"margin": 0.05, "all methods": {"on_each_member's_sign": {"agree": 3, "disagree": 0}, "on_each_pair's_order": {"agree": 3, "disagree": 0}}, "PBEsol against r²SCAN": {"on_each_member's_sign": {"agree": 3, "disagree": 0}, "on_each_pair's_order": {"agree": 3, "disagree": 0}, "mean_difference": -0.07, "mean_absolute_difference_as_percent_of_the_mean_size": 8.1, "mean_absolute_difference_in_changes_between_members_as_percent_of_their_mean_size": 35.6}, "RPBE against r²SCAN": {"on_each_member's_sign": {"agree": 3, "disagree": 0}, "on_each_pair's_order": {"agree": 3, "disagree": 0}, "mean_difference": -0.107, "mean_absolute_difference_as_percent_of_the_mean_size": 11.7, "mean_absolute_difference_in_changes_between_members_as_percent_of_their_mean_size": 33.9}}}, {"quantity": "activation energy of that mover's dilute flux in the easiest direction less the perfect crystal's, in eV (with the segregation energy counted)", "methods_and_checks": ["r²SCAN forms and saddles in the DFT code, from a learned potential's search, with the other methods as single points on those structures, scaled to their own lattices. They're at 0 K, with one defect in a small periodic cell. Each migration barrier counts from the lowest state in its own cell, so an interface that binds the mover can have a higher one than the crystal and still carry more. A migration barrier leaves out the cost of forming the defect. Antisites weren't sought beside a guest, while one of the host's own defects stands for any small group that was found with that atom less or more. Guests weren't tried inside the liner or cap. This sort missed its lab check, of activation energies along wires' interfaces. Differences between liners or caps were off by 0.39 eV, or 128% of their measured size. Real liners and caps are often amorphous, and ours are crystals."], "members": [{"member": "coincidence interface of NiAl(110) with O-terminated α-quartz SiO2(0001)", "note": "For F as an interstitial, at the interface: its lowest form also has Al and O of the clean cell over 0.7 Å from any site, as when the guest pushes an atom aside or takes its place, or the other material flexes. The relaxed hops of its routes don't pass that form, so its barriers assume equilibrium between the forms, and leaving it may take more. The clean interface already has Ni on sites of the crystal's Al (1.3 to 1.6 Å from the plane). Sites here are named by their atoms in the clean cell. So a guest or vacancy in such an atom's place is really on the other sublattice, and its binding includes that antisite's removal, while the other element in its place restores the crystal's order.", "r²SCAN": -3.49, "PBEsol": -3.18, "RPBE": -3.15}, {"member": "coincidence interface of NiAl(110) with Si-terminated 3C-SiC(111)", "r²SCAN": -1.56, "PBEsol": -1.49, "RPBE": -1.41}, {"member": "coincidence interface of NiAl(110) with Ta-terminated WC-type TaN(0001)", "r²SCAN": -0.49, "PBEsol": -0.46, "RPBE": -0.53}], "agreement": {"margin": 0.05, "all methods": {"on_each_member's_sign": {"agree": 3, "disagree": 0}, "on_each_pair's_order": {"agree": 3, "disagree": 0}}, "PBEsol against r²SCAN": {"on_each_member's_sign": {"agree": 3, "disagree": 0}, "on_each_pair's_order": {"agree": 3, "disagree": 0}, "mean_difference": 0.137, "mean_absolute_difference_as_percent_of_the_mean_size": 7.4, "mean_absolute_difference_in_changes_between_members_as_percent_of_their_mean_size": 9.3}, "RPBE against r²SCAN": {"on_each_member's_sign": {"agree": 3, "disagree": 0}, "on_each_pair's_order": {"agree": 3, "disagree": 0}, "mean_difference": 0.15, "mean_absolute_difference_as_percent_of_the_mean_size": 9.6, "mean_absolute_difference_in_changes_between_members_as_percent_of_their_mean_size": 12.7}}}]}